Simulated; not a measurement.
{"material": "amorphous Ge₂₃S₄₄.₇Te₃₂.₃", "family": "chalcogenide glasses", "design": {"Ge": 23, "As": 0, "Sb": 0, "Si": 0, "Ga": 0, "chalcogens": {"S": 58, "Te": 42}}, "nominal_atomic_percent": {"Ge": 23, "S": 44.66, "Te": 32.34}, "method": "One small cell of this glass, which a learned potential quenched from the melt. r²SCAN-D3 in the DFT code relaxed the atoms without spin, in a cell whose volume the potential had set, and HSE06 was run on the result. A gap lies between a cell's highest filled and lowest empty levels at Γ. The gap without tail states leaves about four orbitals per hundred atoms out of each band. The formation energy is from the elements' crystals, with no correction. The quench is many orders of magnitude faster than any real melt's, and the glass has no hydrogen or pores, so a deposited film may be denser or lighter. This composition may crystallise or unmix when it is really melted. In tests r²SCAN-D3 lowered the potential's resting cells by 20 to 75 meV/atom, so the potential's structures are approximate.", "check_against_measurements": "None of these values has been checked against measurements.", "atoms_in_the_cell": {"Ge": 19, "S": 36, "Te": 26}, "shows_crystalline_order": false, "formation_energy_ev_per_atom": -0.12, "r2scan_gap_ev": 0.778, "r2scan_gap_without_tail_states_ev": 1.514, "hse06_gap_ev": 1.153, "hse06_gap_without_tail_states_ev": 2.011, "relaxation": {"converged": true, "steps": 28, "energy_change_ev": -2.841, "largest_force_left_ev_per_angstrom": 0.04}, "structure_from_the_learned_potential": {"cubic_cell_side_angstrom": 13.704, "positions_angstrom": {"Ge": [[5.421, 6.569, 7.719], [5.682, 2.624, 3.665], [3.638, 13.372, 9.302], [10.082, 10.178, 7.779], [4.564, 13.51, 12.142], [9.113, 0.692, 10.046], [3.751, 8.595, 0.792], [2.791, 10.138, 3.687], [7.573, 9.246, 6.289], [5.177, 12.091, 7.72], [9.046, 13.332, 6.596], [3.645, 9.079, 6.262], [13.617, 5.027, 2.674], [7.408, 7.837, 1.382], [4.1, 12.309, 1.558], [10.212, 9.715, 2.022], [2.984, 3.882, 3.632], [9.946, 3.473, 10.772], [5.935, 13.215, 4.726]], "S": [[10.84, 12.275, 7.444], [1.648, 9.79, 5.565], [4.51, 1.365, 10.533], [0.748, 2.846, 11.016], [7.978, 10.003, 8.499], [9.788, 1.234, 5.205], [6.633, 13.138, 12.879], [1.684, 3.667, 5.45], [9.885, 9.048, 5.87], [7.973, 9.783, 2.339], [6.02, 12.929, 2.516], [7.812, 12.032, 5.209], [10.985, 1.835, 9.599], [5.279, 7.225, 1.722], [2.345, 12.159, 2.904], [3.591, 11.861, 11.006], [4.06, 12.675, 5.781], [12.649, 6.73, 1.611], [8.151, 2.246, 11.356], [4.725, 10.549, 0.306], [6.314, 1.588, 5.528], [7.75, 0.402, 8.264], [4.847, 9.598, 4.429], [4.127, 10.057, 8.183], [7.103, 6.941, 6.332], [5.029, 4.718, 4.091], [11.384, 9.124, 9.267], [10.83, 9.559, 13.55], [7.469, 2.261, 2.383], [3.685, 1.835, 3.028], [9.568, 12.428, 10.999], [3.467, 6.887, 6.651], [3.312, 0.234, 0.212], [2.025, 8.679, 2.221], [2.878, 7.671, 12.751], [1.982, 4.806, 1.857]], "Te": [[0.222, 5.636, 5.282], [9.419, 5.553, 9.274], [8.241, 7.903, 12.612], [12.539, 6.255, 11.258], [13.08, 10.449, 0.027], [1.11, 2.807, 8.627], [12.118, 2.879, 2.516], [1.357, 5.143, 11.601], [11.207, 4.415, 12.833], [5.547, 4.075, 8.399], [8.165, 3.882, 7.472], [6.456, 5.972, 11.736], [11.785, 0.276, 13.014], [1.192, 0.048, 8.438], [0.065, 1.394, 0.885], [8.714, 5.864, 2.467], [7.3, 11.578, 11.118], [5.332, 7.827, 9.996], [11.382, 7.791, 3.461], [13.07, 10.84, 9.652], [0.774, 9.366, 11.597], [11.933, 1.864, 6.116], [11.357, 4.553, 6.051], [9.856, 13.482, 1.25], [7.357, 4.099, 0.807], [11.251, 11.906, 2.989]]}}, "structure_relaxed_by_dft": {"cubic_cell_side_angstrom": 13.704, "positions_angstrom": {"Ge": [[5.288, 6.742, 7.666], [5.416, 2.539, 3.448], [4.1, 13.063, 9.382], [10.43, 10.359, 7.664], [4.683, 13.46, 12.259], [9.106, 0.857, 9.937], [3.684, 8.607, 0.916], [2.623, 10.08, 3.769], [7.543, 9.466, 6.869], [5.549, 11.674, 7.699], [9.191, 13.547, 6.462], [3.299, 9.053, 6.355], [13.611, 5.116, 2.581], [7.335, 7.749, 1.2], [4.052, 12.316, 1.663], [10.352, 9.532, 1.86], [2.862, 3.943, 3.646], [9.818, 3.563, 10.948], [6.065, 13.278, 4.798]], "S": [[10.992, 12.51, 7.223], [1.35, 9.834, 5.574], [4.504, 1.235, 10.615], [0.701, 1.973, 11.073], [8.734, 9.804, 8.968], [9.957, 1.485, 5.154], [6.727, 13.114, 13.029], [1.519, 4.067, 5.411], [9.753, 9.219, 5.898], [8.141, 9.604, 2.196], [6.029, 12.779, 2.625], [8.005, 12.208, 5.131], [11.023, 1.994, 9.887], [5.229, 7.291, 1.829], [2.304, 12.137, 2.992], [3.95, 11.671, 11.161], [4.339, 12.675, 5.975], [12.599, 6.716, 1.383], [7.96, 2.329, 11.19], [4.705, 10.537, 0.45], [6.44, 1.735, 5.236], [7.825, 0.366, 8.153], [4.604, 9.486, 4.593], [3.766, 10.095, 8.248], [7.013, 7.215, 6.396], [4.961, 4.669, 3.882], [12.464, 9.725, 8.46], [10.955, 9.323, 13.412], [6.724, 2.123, 1.679], [3.3, 1.776, 3.405], [9.638, 12.691, 11.009], [3.255, 6.877, 6.702], [3.407, 0.261, 0.293], [1.939, 8.616, 2.279], [2.726, 7.569, 12.898], [1.978, 4.837, 1.801]], "Te": [[0.303, 6.111, 4.947], [9.426, 5.483, 9.077], [7.762, 8.276, 12.435], [12.773, 5.709, 11.21], [13.189, 10.404, 13.592], [0.993, 1.982, 8.635], [12.293, 2.913, 2.801], [1.295, 4.186, 11.72], [10.822, 4.877, 12.952], [5.446, 4.249, 8.425], [7.937, 3.929, 7.371], [6.704, 6.067, 11.095], [11.587, 0.546, 13.182], [1.461, 13.005, 8.294], [13.679, 1.361, 1.05], [8.501, 5.576, 2.055], [7.457, 11.715, 11.149], [5.234, 8.157, 9.833], [11.266, 7.503, 3.291], [13.283, 11.496, 9.857], [1.268, 9.274, 11.89], [11.812, 2.228, 6.562], [11.39, 4.862, 6.926], [9.862, 13.405, 1.447], [6.704, 4.155, 0.434], [11.316, 11.664, 2.936]]}}, "run_times": ["a learned potential's quench at 0.5 K/ps in LAMMPS, 4 melts to a run, 4 runs (399 to 401 atoms): 4,483 to 4,717 s each on 4 vCPUs (Intel Xeon).", "a learned potential's quench of 6 small cells in LAMMPS (80 atoms): 160 s on 4 vCPUs (Intel Xeon).", "r²SCAN-D3 relaxation, 6 runs (80 to 81 atoms): 88 to 497 s each on 16 vCPUs (AMD EPYC, Intel Xeon).", "r²SCAN-D3 single point, 6 runs (80 to 81 atoms): 9 to 41 s each on 16 vCPUs (AMD EPYC, Intel Xeon).", "HSE06 single point, 6 runs (80 to 81 atoms): 25 to 90 s each on 16 vCPUs (AMD EPYC, Intel Xeon)."]}